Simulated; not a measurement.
{"material": "Pnma Sb₂S₃(100) on Amm2 BaTiO₃(010)", "family": "junctions of semiconductors and insulators", "design": {"substrate": "BaTiO3 Amm2", "film": "Sb2S3", "fit": 1}, "method": "One abrupt interface between two stoichiometric slabs in vacuum, at 0 K, with the film strained to the substrate. Indices are on the axes of each space group's standard setting. Each crystal was relaxed beforehand in r²SCAN+rVV10 in VASP. The learned potential PET-MAD ranked its faces and endings, and with D3 chose the arrangement, and but for magnetic metals and some other magnets set the film's thinning and inner displacements and each slab's far face, which DFT holds as they are. r²SCAN+rVV10 in our DFT code (PAW, 480 eV, dipole correction) relaxed up to 6 Å on each side of the interface, and the same atoms of each slab alone, for up to three pairs of endings. The values are those of the pair with the highest work of separation less the cost of its two cuts, which is the potential's less what the bare slabs gain in DFT. Band edges are those of the unstrained bulk crystals in HSE06, plus any spin–orbit shift from r²SCAN in VASP, lined up by the atoms' potentials in each slab's middle, and followed to the interface along any field there.", "check_against_measurements": {"summary": "The valence offsets were compared with published measurements on 103 pairs, whatever face was measured, and the conduction offsets on 40, many of them derived from measured gaps. They were 0.91 and 0.93 eV off (root mean square). Half of the valence offsets were within 0.38 eV, but 19 missed by over 1 eV, and the worst by 3.9 eV. Sorted afterwards, those with a face that is said to be made neutral by a partly filled plane, or with a warning of a field, did no better than predicting no change, and those with a gap of over 6 eV were about 1.2 eV off. The work and the dipole are unchecked. About a fifth of the library was added after this comparison: most of its magnets, ordered alloys and semimetals, every crystal of over 24 atoms, and those with Pr, Nd or a noble gas.", "properties": {"valence offset": {"bar": "missed, with a mean error in a change of 0.92 eV, against a bar of 0.35 and 1.76 for predicting no change", "least_change_taken_as_resolved": "0.95 eV"}, "conduction offset": {"bar": "missed, with a mean error in a change of 0.70 eV, against a bar of 0.35 and 1.42 for predicting no change", "least_change_taken_as_resolved": "0.95 eV"}}}, "warnings": ["Nothing tests how far the two crystals would react in time, or whether this interface could be grown. Other faces, endings or oxygen contents can give very different values."], "caution": "Some of these results are doubtful; see the notes after them.", "substrate": {"formula": "BaTiO3", "space_group": "Amm2", "lattice_lengths_A": [3.972, 5.668, 5.683], "face": "(010)", "cells_in_the_ending": 1, "outer_planes_before_relaxing": "O, BaTiO at 1.4 Å, O₂ at 2.8 Å (the cut goes through a plane of O₂, and leaves it partly filled, with O)", "on_the_relaxed_bare_face": "each element's outermost atom lies at a depth of 0.0 Å for O, 1.1 Å for Ba and 1.2 Å for Ti", "hse06_gap_eV": 3.52, "r2scan_rvv10_gap_without_spin_orbit_coupling_eV": 2.44, "spin_orbit_coupling_included": true, "bare_ionisation_energy_eV": 6.99, "bare_electron_affinity_eV": 3.47}, "film": {"formula": "Sb2S3", "space_group": "Pnma", "lattice_lengths_A": [11.443, 3.839, 11.22], "face": "(100)", "cells_in_the_ending": 1, "outer_planes_before_relaxing": "S, SbS at 0.8 Å, SbS at 1.9 Å, SbS at 2.8 Å", "on_the_relaxed_bare_face": "each element's outermost atom lies at a depth of 0.0 Å for S and 0.6 Å for Sb", "note": "The lattice lengths are the unstrained crystal's, and the bare levels the strained film's.", "hse06_gap_eV": 1.78, "r2scan_rvv10_gap_without_spin_orbit_coupling_eV": 1.47, "spin_orbit_coupling_included": true, "bare_ionisation_energy_eV": 5.83, "bare_electron_affinity_eV": 4.05}, "fit": "1 cell of Sb₂S₃(100) on 2 of BaTiO₃(010), with [010] along [100], in 45.1 Å² and 110 atoms; the film is strained by +3.5% and +1.3% in the plane and −1.2% along its normal", "values": {"valence_offset_eV": 1.64, "conduction_offset_eV": -0.09, "work_of_separation_J_per_m2": 0.61, "shortest_distance_across_A": 2.38, "interface_dipole_eV": 0.48, "alignment": "between types I and II, as the two conduction edges are nearly level"}, "standard_errors": {}, "definitions": {"valence_offset_eV": "The film's valence edge less the substrate's.", "conduction_offset_eV": "The film's conduction edge less the substrate's.", "work_of_separation_J_per_m2": "The energy to part the interface into two relaxed slabs, with the film still strained.", "shortest_distance_across_A": "The shortest distance between an atom of the substrate and one of the film.", "interface_dipole_eV": "How far joining raises the film's levels against the substrate's, from where a common vacuum level puts them."}, "search": ["the learned potential PET-MAD, with D3's dispersion, relaxed 32 placings, and has a work of separation of 0.66 J/m² for this one", "BaTiO₃ ends, before relaxing and in one cell of its face, in O, BaTiO at 1.4 Å, O₂ at 2.8 Å (the cut goes through a plane of O₂, and leaves it partly filled, with O)", "Sb₂S₃ ends, before relaxing and in one cell of its face, in S, SbS at 0.8 Å, SbS at 1.9 Å, SbS at 2.8 Å"], "other_endings": [], "bonding": "shortest distance across 2.38 Å (Sb–O, the film's atom first); contacts within 1.17 times their covalent radii and 0.7 Å of both atoms' shortest: Sb–O 2.2 per nm² at 2.38 Å, S–Ti 2.2 per nm² at 2.95 Å, S–Ba 6.6 per nm² at 3.31–3.42 Å", "structure": {"cell_A": [[3.972, 0.0, 0.0], [0.0, 11.367, 0.0], [0.0, 0.0, 56.0]], "symbols": "O Ba Ti O O O Ba Ti O O O Ba Ti O O O Ba Ti O O O Ba Ti O O O Ba Ti O O O Ba Ti O O O Ba Ti O O O Ba Ti O O O Ba Ti O O O Ba Ti O O O Ba Ti O O O Ba Ti O O O Ba Ti O O S Sb S S Sb Sb S S Sb S S Sb S S Sb Sb S S Sb S S Sb S S Sb Sb S S Sb S S Sb S S Sb Sb S S Sb S", "substrate_atoms": 70, "positions_from_the_learned_potential_A": [[1.98, 1.42, 6.91], [0.0, 0.01, 7.97], [2.0, 2.63, 8.15], [3.97, 3.01, 8.07], [1.99, 1.51, 9.57], [1.98, 4.43, 9.45], [0.0, 2.85, 10.95], [1.99, 5.6, 10.9], [3.97, 0.06, 10.9], [1.99, 4.35, 12.32], [1.99, 1.51, 12.36], [0.0, 0.01, 13.76], [1.99, 2.78, 13.76], [0.0, 2.92, 13.76], [1.99, 1.51, 15.15], [1.99, 4.35, 15.2], [0.0, 2.85, 16.59], [1.99, 5.62, 16.59], [0.0, 0.08, 16.59], [1.99, 4.35, 17.98], [1.99, 1.51, 18.03], [0.0, 0.01, 19.42], [1.99, 2.78, 19.42], [0.0, 2.92, 19.42], [1.98, 1.53, 20.79], [1.99, 4.36, 20.89], [3.97, 2.84, 22.22], [1.94, 5.62, 22.26], [3.93, 0.06, 22.29], [1.98, 4.47, 23.72], [1.97, 1.52, 23.59], [0.03, 0.03, 25.43], [2.0, 2.68, 24.98], [3.97, 3.06, 25.06], [2.0, 1.56, 26.28], [1.98, 7.1, 6.91], [0.0, 5.69, 7.97], [2.0, 8.31, 8.15], [3.97, 8.7, 8.07], [1.99, 7.2, 9.57], [1.98, 10.12, 9.45], [0.0, 8.54, 10.95], [1.99, 11.28, 10.9], [3.97, 5.75, 10.9], [1.99, 10.04, 12.32], [1.99, 7.2, 12.36], [0.0, 5.69, 13.76], [1.99, 8.47, 13.76], [0.0, 8.6, 13.76], [1.99, 7.2, 15.15], [1.99, 10.04, 15.2], [0.0, 8.53, 16.59], [1.99, 11.31, 16.59], [0.0, 5.76, 16.59], [1.99, 10.04, 17.98], [1.99, 7.2, 18.03], [0.0, 5.69, 19.42], [1.99, 8.47, 19.42], [0.0, 8.6, 19.42], [1.99, 7.2, 20.8], [1.98, 10.02, 20.92], [0.02, 8.56, 22.23], [2.05, 11.28, 22.34], [0.03, 5.78, 22.28], [1.97, 10.1, 23.78], [2.0, 7.23, 23.63], [3.96, 5.7, 25.11], [2.05, 8.38, 25.03], [3.94, 8.64, 25.1], [1.92, 7.09, 26.3], [0.15, 3.92, 49.09], [2.14, 2.28, 48.45], [2.14, 6.76, 48.35], [0.15, 0.4, 47.39], [0.15, 5.68, 47.2], [2.14, 9.55, 46.53], [2.14, 3.12, 46.18], [0.16, 8.25, 45.53], [0.15, 1.39, 45.15], [2.14, 11.01, 44.51], [0.15, 5.41, 43.5], [2.14, 7.12, 42.85], [2.14, 2.63, 42.58], [0.16, 8.89, 41.79], [0.15, 3.84, 41.52], [2.14, 11.2, 40.86], [2.14, 6.16, 40.59], [0.16, 1.06, 39.8], [0.15, 7.92, 39.53], [2.14, 9.63, 38.89], [0.16, 3.95, 37.83], [2.14, 2.23, 37.2], [2.15, 6.73, 36.93], [0.15, 0.47, 36.12], [0.16, 5.53, 35.86], [2.14, 9.52, 35.21], [2.14, 3.2, 34.94], [0.15, 8.29, 34.15], [0.16, 1.45, 33.87], [2.14, 11.1, 33.24], [0.08, 5.4, 32.18], [1.93, 7.22, 31.53], [2.07, 2.6, 31.2], [0.12, 8.83, 30.47], [0.14, 3.92, 30.2], [2.0, 0.09, 29.66], [2.05, 6.16, 29.28], [0.03, 1.16, 28.53], [0.48, 7.91, 28.13], [2.08, 9.77, 27.63]], "relaxed_positions_A": [[1.98, 1.42, 6.91], [0.0, 0.01, 7.97], [2.0, 2.63, 8.15], [3.97, 3.01, 8.07], [1.99, 1.51, 9.57], [1.98, 4.43, 9.45], [0.0, 2.85, 10.95], [1.99, 5.6, 10.9], [3.97, 0.06, 10.9], [1.99, 4.35, 12.32], [1.99, 1.51, 12.36], [0.0, 0.01, 13.76], [1.99, 2.78, 13.76], [0.0, 2.92, 13.76], [1.99, 1.51, 15.15], [1.99, 4.35, 15.2], [0.0, 2.85, 16.59], [1.99, 5.62, 16.59], [0.0, 0.08, 16.59], [1.99, 4.35, 17.98], [1.99, 1.51, 18.03], [0.0, 0.01, 19.42], [1.99, 2.78, 19.42], [0.0, 2.92, 19.42], [1.98, 1.52, 20.8], [1.99, 4.36, 20.88], [3.97, 2.85, 22.22], [1.95, 5.63, 22.25], [3.92, 0.06, 22.29], [1.99, 4.47, 23.71], [1.96, 1.52, 23.58], [0.02, 0.05, 25.44], [1.98, 2.69, 24.97], [3.97, 3.06, 25.02], [2.0, 1.57, 26.26], [1.98, 7.1, 6.91], [0.0, 5.69, 7.97], [2.0, 8.31, 8.15], [3.97, 8.7, 8.07], [1.99, 7.2, 9.57], [1.98, 10.12, 9.45], [0.0, 8.54, 10.95], [1.99, 11.28, 10.9], [3.97, 5.75, 10.9], [1.99, 10.04, 12.32], [1.99, 7.2, 12.36], [0.0, 5.69, 13.76], [1.99, 8.47, 13.76], [0.0, 8.6, 13.76], [1.99, 7.2, 15.15], [1.99, 10.04, 15.2], [0.0, 8.53, 16.59], [1.99, 11.31, 16.59], [0.0, 5.76, 16.59], [1.99, 10.04, 17.98], [1.99, 7.2, 18.03], [0.0, 5.69, 19.42], [1.99, 8.47, 19.42], [0.0, 8.6, 19.42], [1.99, 7.2, 20.8], [1.97, 10.02, 20.91], [0.02, 8.57, 22.23], [2.06, 11.29, 22.33], [0.02, 5.78, 22.27], [1.96, 10.1, 23.78], [2.0, 7.23, 23.62], [3.95, 5.71, 25.11], [2.04, 8.4, 25.0], [3.94, 8.64, 25.07], [1.9, 7.11, 26.3], [0.23, 3.89, 49.1], [2.22, 2.26, 48.47], [2.22, 6.74, 48.36], [0.23, 0.37, 47.41], [0.23, 5.65, 47.21], [2.22, 9.52, 46.55], [2.22, 3.09, 46.19], [0.23, 8.22, 45.54], [0.23, 1.36, 45.17], [2.21, 10.98, 44.53], [0.23, 5.38, 43.51], [2.22, 7.09, 42.86], [2.21, 2.6, 42.59], [0.23, 8.86, 41.8], [0.23, 3.81, 41.53], [2.22, 11.18, 40.88], [2.22, 6.13, 40.61], [0.24, 1.03, 39.82], [0.23, 7.89, 39.55], [2.22, 9.61, 38.9], [0.23, 3.92, 37.84], [2.22, 2.21, 37.21], [2.22, 6.71, 36.94], [0.23, 0.44, 36.13], [0.24, 5.5, 35.87], [2.22, 9.49, 35.22], [2.22, 3.17, 34.96], [0.23, 8.27, 34.17], [0.24, 1.42, 33.88], [2.22, 11.07, 33.26], [0.09, 5.42, 32.24], [1.83, 7.25, 31.57], [2.11, 2.58, 31.28], [0.15, 8.86, 30.47], [0.17, 3.9, 30.29], [2.0, 0.04, 29.65], [2.08, 6.18, 29.33], [0.03, 1.19, 28.56], [0.55, 7.87, 28.12], [2.1, 9.78, 27.61]], "largest_force_eV_per_A": 0.042}, "notes_on_the_results": {"warnings": ["BaTiO₃'s bare levels, and so the dipole, are those of its partly filled plane, and may be far from a real surface's. So may the line-up, where the crystals hardly bond."]}, "run_times": ["structure search with the learned potential PET-MAD and D3 (110 atoms): 313 s on 16 vCPUs (AMD EPYC).", "r²SCAN+rVV10 potentials and edges of a bulk crystal in our DFT code, 2 runs (5 to 20 atoms): 6 to 17 s each on 16 vCPUs (AMD EPYC, Intel Xeon).", "HSE06 band edges of a bulk crystal in our DFT code, 2 runs (5 to 20 atoms): 18 to 19 s each on 16 vCPUs (AMD EPYC, Intel Xeon).", "r²SCAN+rVV10 relaxation of a slab in our DFT code, 3 runs (40 to 110 atoms): 45 to 403 s each on 16 vCPUs (AMD EPYC, Intel Xeon).", "r²SCAN+rVV10 single point of a slab in our DFT code, 3 runs (40 to 110 atoms): 22 to 188 s each on 16 vCPUs (AMD EPYC)."]}